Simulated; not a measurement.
{"series": "Thermal ALD from Ru(Me-amd)2(CO)2 and HCOOH", "what_changes": "the film or its face", "about": "These values are gathered from the members' own records, and the series may have further members that aren't given here. A pair of members is compared in the methods that have both. The methods disagree on it if two put it in opposite orders, each by more than any stated margin, and it's otherwise too close to tell if one is within that margin. Signs are counted likewise. A percentage is null where the mean size is within the margin. Agreement between methods doesn't show that they're right.", "quantities": [{"quantity": "the lowest temperature at which the film grows, limited or not, in K", "methods_and_checks": ["Our own mean-field simulations of thermal ALD on one face of the film, every 25 °C from 50 to 650 °C, with rate constants from plane-wave DFT: rev-vdW-DF2's structures and vibrations, and each functional's single points. Doses are 10 Pa of the precursor for 2 s and 100 Pa of each co-reactant for 10 s. optB88-vdW is close kin to rev-vdW-DF2, and RPBE has no dispersion, which can give a molecule a false barrier to landing. The model has only the film's own surface and buries free carbon only where a quantity says so, so it can miss the decomposition that ends a real window. It assumes that by-products never return, so that an uphill cycle can run, that a dose of Si or B limits itself, and that just one layer of a compound film can react in a cycle, and mixes freely. It also assumes that H and a co-reactant's own species don't crowd the precursor's, though in DFT's layers they do. Many windows rest on that, so a note gives rev-vdW-DF2's value with shared crowding where it differs. Each cycle has its own list of steps, whose choice can change a carbon-bearing precursor's growth hundreds of times, and decide whether there is any. A full layer can jam, since a step's products need their whole size in it, which can give a false lack of growth. Growth can be very sensitive to those sizes: making one residue 7% smaller cut one cycle's a hundredfold, and giving fragments that differ only in H their own sizes, in place of one, moved some onsets by over 200 K, in several functionals alike. Growth counts as the film's where it's near its composition, the precursor doesn't go on depositing with its residues, and no one foreign solid stays favoured, with over one atom a nm² of its foreign elements on the face, through all the doses (in unlimited growth, the precursor's) of the last cycle, or of most of the last ones where they swing. One usually is after some dose, so a real film may be impure. Growth doesn't count as self-limited where a longer dose of the precursor, or of a co-reactant with Al or Zn, was found to raise the deposit steeply, to several layers. All four functionals put every checked deposition from a halide, a carbonyl or RuO4 too far uphill, by about half of its enthalpy's mean size, so a lack of growth, or etching, may be false even where they agree. This model missed our pass mark against published processes (70% of each outcome right, and temperatures within 50 K, better than guessing their median and 75% in order). So did an earlier version, whose cases guided its changes. It ran at its own doses, on flat faces, and is fitted to no case, but wasn't built blind to any. Growth counted, self-limited or not, at any temperature that the paper tried, unless one foreign solid stayed favoured. The figures are rev-vdW-DF2's. Its new cases are too few for a pass. Of 6 processes that grew the metal, it grew it in 3, but all of those are just old cases with one more dose. In 6 that grew an oxide or a nitride, it grew no metal, but nothing else either. For 7 precursors, its temperatures of decomposition were a mean 219 K from the published ones (42% of the absolute temperature; +162 K with its sign), or 120 K (23%; +40 K) if their carbon can become graphite, against 85 K for guessing their median. Many of the published ones are only upper bounds, and one is disputed. On the old cases, which are no test of the changes, it grew the metal in 19 of the 24 that did (RPBE in 4, and rev-vdW-DF2 in 2 if every adsorbate crowds every other), and wrongly in 3 of the 11 that didn't. It was off by 78 K (16%; +58 K) in 18 lowest reported temperatures of growth, against 47 K for guessing, and by 267 K (50%; +255 K) in 8 of decomposition, or 126 K (24%; +37 K) with graphite, against 86 K. Temperatures outside 50 to 650 °C count as those ends, and without graphite 9 of the 15 precursors didn't decompose below 650 °C. Most of the processes that grew the metal burn the ligands of Ru, Rh or Ir, and none confirms the model's growth from a chloride, or of a silicide or an aluminide. The model also missed our pass mark on published processes for Co, Cu, Ni, Pt, W and four nitrides, with no silicide or aluminide among them. They were listed beforehand, but the model was then changed after runs on closely related cycles, and a few weren't calculated. In rev-vdW-DF2 it grew the metal in 13 of 15 that did (7 if every adsorbate crowds every other, and 4 in RPBE), though two of those were only a Cu precursor's own decomposition. The count stayed at 13 until more of nitrogen's steps were added, which made it 14, but that came after these results had been seen, so the gain is no test. It grew the metal in just 2 of 12 more that had been set aside as poorer tests. It grew a conducting nitride in 2 of 10 that did, and only from 450 °C. Of 28 that gave an oxide, another nitride or nothing, it wrongly grew the conductor in 11 (4 with that crowding), and nothing in 14. With O₂ or O₃ as the only co-reactant, all 12 processes of Co, Cu, Ni and W really gave oxides, but it gave the metal in 7. It was off by a mean 122 K (23% of the absolute temperature; +89 K with its sign) in 11 lowest reported temperatures of growth, most of all on the nitrides, against 79 K for guessing their median. In 11 temperatures of decomposition, many only bounds and none on Cu or Ni, it was off by 264 K (51%; +264 K), or 135 K (26%; +84 K) with graphite, against 66 K. Those figures count as 650 °C the 2 that didn't grow below that, and the 7 that didn't decompose (1 with graphite)."], "members": [{"member": "Ru(0001)", "note": "None up to 923 K in RPBE. With shared crowding, none. The cycles already deposit from 498 K in rev-vdW-DF2 (solid C), 523 K in r²SCAN+rVV10 (solid C) and 498 K in optB88-vdW (solid C), and only the favouring of that solid keeps this from counting. How much of it would form wasn't calculated. At 400 °C rev-vdW-DF2 favours solid C after Ru(Me-amd)2(CO)2, by 0.97 eV an atom. The model keeps such atoms on top, for another dose to remove, so a real film may be less pure, or that solid. As the precursor lands, a ligand already lets go of much of its hold on the metal, so its binding includes that, and its first barriers aren't those of the whole molecule. Whether a search finds such a form is partly chance, and can make similar precursors' binding differ by over 2 eV. The precursor's carbon has no sink in the model's main runs, so any that stays shuts the face, and limits the growth by assumption. A lack of deposition by the precursor alone, or a window's upper end, is therefore no sign that it's stable. In the other limit, if its carbon can also become graphite with no barrier, which may be too easy, the precursor alone first goes on depositing at 175 °C in rev-vdW-DF2. Only bare C atoms and chains become graphite, so any other fragments can jam the face, and delay that by over 100 K.", "rev-vdW-DF2": 648.0, "r²SCAN+rVV10": 673.0, "optB88-vdW": 623.0}, {"member": "Ru(10-11)", "note": "With shared crowding, none. The cycles already deposit from 498 K in rev-vdW-DF2 (solid C), 523 K in r²SCAN+rVV10 (solid C) and 498 K in optB88-vdW (solid C), and only the favouring of that solid keeps this from counting. How much of it would form wasn't calculated. At 375 °C rev-vdW-DF2 favours solid C after Ru(Me-amd)2(CO)2, by 0.79 eV an atom. The model keeps such atoms on top, for another dose to remove, so a real film may be less pure, or that solid. As the precursor lands, a ligand already lets go of much of its hold on the metal, so its binding includes that, and its first barriers aren't those of the whole molecule. Whether a search finds such a form is partly chance, and can make similar precursors' binding differ by over 2 eV. The precursor's carbon has no sink in the model's main runs, so any that stays shuts the face, and limits the growth by assumption. A lack of deposition by the precursor alone, or a window's upper end, is therefore no sign that it's stable. In the other limit, if its carbon can also become graphite with no barrier, which may be too easy, the precursor alone first goes on depositing at 125 °C in rev-vdW-DF2. Only bare C atoms and chains become graphite, so any other fragments can jam the face, and delay that by over 100 K.", "rev-vdW-DF2": 598.0, "r²SCAN+rVV10": 648.0, "optB88-vdW": 573.0, "RPBE": 773.0}, {"member": "Ru(10-15)", "note": "Perhaps lower in optB88-vdW. At 300 °C rev-vdW-DF2 favours solid C after Ru(Me-amd)2(CO)2, by 0.37 eV an atom. The model keeps such atoms on top, for another dose to remove, so a real film may be less pure, or that solid. In the model all sites are alike, and each fragment and top has the best place that was found, so on this face every site can act as the step's edge, and the terraces have no paths of their own. As the precursor lands, a ligand already lets go of much of its hold on the metal, so its binding includes that, and its first barriers aren't those of the whole molecule. Whether a search finds such a form is partly chance, and can make similar precursors' binding differ by over 2 eV. The precursor's carbon has no sink in the model's main runs, so any that stays shuts the face, and limits the growth by assumption. A lack of deposition by the precursor alone, or a window's upper end, is therefore no sign that it's stable. In the other limit, if its carbon can also become graphite with no barrier, which may be too easy, the precursor alone first goes on depositing at 125 °C in rev-vdW-DF2. Only bare C atoms and chains become graphite, so any other fragments can jam the face, and delay that by over 100 K. Growth counts as self-limited at 175 to 650 °C in rev-vdW-DF2; 125 to 650 °C in optB88-vdW; 450 to 650 °C in RPBE, though it's unlimited at a lower temperature. Only thresholds tell the two apart, so it may still rise in step with the dose. At 125 °C in optB88-vdW the cycles don't settle, but swing, and their mean is given. Such swings need the model's uniform layer, and may not be real.", "rev-vdW-DF2": 373.0, "r²SCAN+rVV10": 523.0, "optB88-vdW": 323.0, "RPBE": 373.0}], "agreement": {"margin": 25.0, "all methods but RPBE": {"on_each_member's_sign": {"agree": 3, "disagree": 0}, "on_each_pair's_order": {"agree": 2, "disagree": 0, "too_close_to_tell": 1}}, "all methods": {"on_each_member's_sign": {"agree": 3, "disagree": 0}, "on_each_pair's_order": {"agree": 2, "disagree": 0, "too_close_to_tell": 1}}, "r²SCAN+rVV10 against rev-vdW-DF2": {"on_each_member's_sign": {"agree": 3, "disagree": 0}, "on_each_pair's_order": {"agree": 2, "disagree": 0, "too_close_to_tell": 1}, "mean_difference": 75.0, "mean_absolute_difference_as_percent_of_the_mean_size": 13.9, "mean_absolute_difference_in_changes_between_members_as_percent_of_their_mean_size": 45.5}, "optB88-vdW against rev-vdW-DF2": {"on_each_member's_sign": {"agree": 3, "disagree": 0}, "on_each_pair's_order": {"agree": 3, "disagree": 0}, "mean_difference": -33.3, "mean_absolute_difference_as_percent_of_the_mean_size": 6.2, "mean_absolute_difference_in_changes_between_members_as_percent_of_their_mean_size": 9.1}, "RPBE against rev-vdW-DF2": {"on_each_member's_sign": {"agree": 2, "disagree": 0}, "on_each_pair's_order": {"agree": 1, "disagree": 0}, "mean_difference": 87.5, "mean_absolute_difference_as_percent_of_the_mean_size": 18.0, "mean_absolute_difference_in_changes_between_members_as_percent_of_their_mean_size": 77.8}}}, {"quantity": "the lowest temperature at which one dose of the precursor by itself leaves a C atom a nm² in broken ligands, in K", "methods_and_checks": ["Our own mean-field simulations of thermal ALD on one face of the film, every 25 °C from 50 to 650 °C, with rate constants from plane-wave DFT: rev-vdW-DF2's structures and vibrations, and each functional's single points. Doses are 10 Pa of the precursor for 2 s and 100 Pa of each co-reactant for 10 s. optB88-vdW is close kin to rev-vdW-DF2, and RPBE has no dispersion, which can give a molecule a false barrier to landing. The model has only the film's own surface and buries free carbon only where a quantity says so, so it can miss the decomposition that ends a real window. It assumes that by-products never return, so that an uphill cycle can run, that a dose of Si or B limits itself, and that just one layer of a compound film can react in a cycle, and mixes freely. It also assumes that H and a co-reactant's own species don't crowd the precursor's, though in DFT's layers they do. Many windows rest on that, so a note gives rev-vdW-DF2's value with shared crowding where it differs. Each cycle has its own list of steps, whose choice can change a carbon-bearing precursor's growth hundreds of times, and decide whether there is any. A full layer can jam, since a step's products need their whole size in it, which can give a false lack of growth. Growth can be very sensitive to those sizes: making one residue 7% smaller cut one cycle's a hundredfold, and giving fragments that differ only in H their own sizes, in place of one, moved some onsets by over 200 K, in several functionals alike. Growth counts as the film's where it's near its composition, the precursor doesn't go on depositing with its residues, and no one foreign solid stays favoured, with over one atom a nm² of its foreign elements on the face, through all the doses (in unlimited growth, the precursor's) of the last cycle, or of most of the last ones where they swing. One usually is after some dose, so a real film may be impure. Growth doesn't count as self-limited where a longer dose of the precursor, or of a co-reactant with Al or Zn, was found to raise the deposit steeply, to several layers. All four functionals put every checked deposition from a halide, a carbonyl or RuO4 too far uphill, by about half of its enthalpy's mean size, so a lack of growth, or etching, may be false even where they agree. This model missed our pass mark against published processes (70% of each outcome right, and temperatures within 50 K, better than guessing their median and 75% in order). So did an earlier version, whose cases guided its changes. It ran at its own doses, on flat faces, and is fitted to no case, but wasn't built blind to any. Growth counted, self-limited or not, at any temperature that the paper tried, unless one foreign solid stayed favoured. The figures are rev-vdW-DF2's. Its new cases are too few for a pass. Of 6 processes that grew the metal, it grew it in 3, but all of those are just old cases with one more dose. In 6 that grew an oxide or a nitride, it grew no metal, but nothing else either. For 7 precursors, its temperatures of decomposition were a mean 219 K from the published ones (42% of the absolute temperature; +162 K with its sign), or 120 K (23%; +40 K) if their carbon can become graphite, against 85 K for guessing their median. Many of the published ones are only upper bounds, and one is disputed. On the old cases, which are no test of the changes, it grew the metal in 19 of the 24 that did (RPBE in 4, and rev-vdW-DF2 in 2 if every adsorbate crowds every other), and wrongly in 3 of the 11 that didn't. It was off by 78 K (16%; +58 K) in 18 lowest reported temperatures of growth, against 47 K for guessing, and by 267 K (50%; +255 K) in 8 of decomposition, or 126 K (24%; +37 K) with graphite, against 86 K. Temperatures outside 50 to 650 °C count as those ends, and without graphite 9 of the 15 precursors didn't decompose below 650 °C. Most of the processes that grew the metal burn the ligands of Ru, Rh or Ir, and none confirms the model's growth from a chloride, or of a silicide or an aluminide. The model also missed our pass mark on published processes for Co, Cu, Ni, Pt, W and four nitrides, with no silicide or aluminide among them. They were listed beforehand, but the model was then changed after runs on closely related cycles, and a few weren't calculated. In rev-vdW-DF2 it grew the metal in 13 of 15 that did (7 if every adsorbate crowds every other, and 4 in RPBE), though two of those were only a Cu precursor's own decomposition. The count stayed at 13 until more of nitrogen's steps were added, which made it 14, but that came after these results had been seen, so the gain is no test. It grew the metal in just 2 of 12 more that had been set aside as poorer tests. It grew a conducting nitride in 2 of 10 that did, and only from 450 °C. Of 28 that gave an oxide, another nitride or nothing, it wrongly grew the conductor in 11 (4 with that crowding), and nothing in 14. With O₂ or O₃ as the only co-reactant, all 12 processes of Co, Cu, Ni and W really gave oxides, but it gave the metal in 7. It was off by a mean 122 K (23% of the absolute temperature; +89 K with its sign) in 11 lowest reported temperatures of growth, most of all on the nitrides, against 79 K for guessing their median. In 11 temperatures of decomposition, many only bounds and none on Cu or Ni, it was off by 264 K (51%; +264 K), or 135 K (26%; +84 K) with graphite, against 66 K. Those figures count as 650 °C the 2 that didn't grow below that, and the 7 that didn't decompose (1 with graphite)."], "members": [{"member": "Ru(0001)", "note": "Perhaps lower in rev-vdW-DF2, r²SCAN+rVV10, optB88-vdW and RPBE. As the precursor lands, a ligand already lets go of much of its hold on the metal, so its binding includes that, and its first barriers aren't those of the whole molecule. Whether a search finds such a form is partly chance, and can make similar precursors' binding differ by over 2 eV. The precursor's carbon has no sink in the model's main runs, so any that stays shuts the face, and limits the growth by assumption. A lack of deposition by the precursor alone, or a window's upper end, is therefore no sign that it's stable. In the other limit, if its carbon can also become graphite with no barrier, which may be too easy, the precursor alone first goes on depositing at 175 °C in rev-vdW-DF2. Only bare C atoms and chains become graphite, so any other fragments can jam the face, and delay that by over 100 K.", "rev-vdW-DF2": 323.0, "r²SCAN+rVV10": 323.0, "optB88-vdW": 323.0, "RPBE": 323.0}, {"member": "Ru(10-11)", "note": "Perhaps lower in rev-vdW-DF2, r²SCAN+rVV10, optB88-vdW and RPBE. As the precursor lands, a ligand already lets go of much of its hold on the metal, so its binding includes that, and its first barriers aren't those of the whole molecule. Whether a search finds such a form is partly chance, and can make similar precursors' binding differ by over 2 eV. The precursor's carbon has no sink in the model's main runs, so any that stays shuts the face, and limits the growth by assumption. A lack of deposition by the precursor alone, or a window's upper end, is therefore no sign that it's stable. In the other limit, if its carbon can also become graphite with no barrier, which may be too easy, the precursor alone first goes on depositing at 125 °C in rev-vdW-DF2. Only bare C atoms and chains become graphite, so any other fragments can jam the face, and delay that by over 100 K.", "rev-vdW-DF2": 323.0, "r²SCAN+rVV10": 323.0, "optB88-vdW": 323.0, "RPBE": 323.0}, {"member": "Ru(10-15)", "note": "Perhaps lower in rev-vdW-DF2, r²SCAN+rVV10, optB88-vdW and RPBE. In the model all sites are alike, and each fragment and top has the best place that was found, so on this face every site can act as the step's edge, and the terraces have no paths of their own. As the precursor lands, a ligand already lets go of much of its hold on the metal, so its binding includes that, and its first barriers aren't those of the whole molecule. Whether a search finds such a form is partly chance, and can make similar precursors' binding differ by over 2 eV. The precursor's carbon has no sink in the model's main runs, so any that stays shuts the face, and limits the growth by assumption. A lack of deposition by the precursor alone, or a window's upper end, is therefore no sign that it's stable. In the other limit, if its carbon can also become graphite with no barrier, which may be too easy, the precursor alone first goes on depositing at 125 °C in rev-vdW-DF2. Only bare C atoms and chains become graphite, so any other fragments can jam the face, and delay that by over 100 K.", "rev-vdW-DF2": 323.0, "r²SCAN+rVV10": 323.0, "optB88-vdW": 323.0, "RPBE": 323.0}], "agreement": {"margin": 25.0, "all methods but RPBE": {"on_each_member's_sign": {"agree": 3, "disagree": 0}, "on_each_pair's_order": {"agree": 0, "disagree": 0, "too_close_to_tell": 3}}, "all methods": {"on_each_member's_sign": {"agree": 3, "disagree": 0}, "on_each_pair's_order": {"agree": 0, "disagree": 0, "too_close_to_tell": 3}}, "r²SCAN+rVV10 against rev-vdW-DF2": {"on_each_member's_sign": {"agree": 3, "disagree": 0}, "on_each_pair's_order": {"agree": 0, "disagree": 0, "too_close_to_tell": 3}, "mean_difference": 0.0, "mean_absolute_difference_as_percent_of_the_mean_size": 0.0, "mean_absolute_difference_in_changes_between_members_as_percent_of_their_mean_size": null}, "optB88-vdW against rev-vdW-DF2": {"on_each_member's_sign": {"agree": 3, "disagree": 0}, "on_each_pair's_order": {"agree": 0, "disagree": 0, "too_close_to_tell": 3}, "mean_difference": 0.0, "mean_absolute_difference_as_percent_of_the_mean_size": 0.0, "mean_absolute_difference_in_changes_between_members_as_percent_of_their_mean_size": null}, "RPBE against rev-vdW-DF2": {"on_each_member's_sign": {"agree": 3, "disagree": 0}, "on_each_pair's_order": {"agree": 0, "disagree": 0, "too_close_to_tell": 3}, "mean_difference": 0.0, "mean_absolute_difference_as_percent_of_the_mean_size": 0.0, "mean_absolute_difference_in_changes_between_members_as_percent_of_their_mean_size": null}}}, {"quantity": "the lowest temperature at which the precursor by itself goes on depositing if its carbon can also become graphite with no barrier, in K", "methods_and_checks": ["Our own mean-field simulations of thermal ALD on one face of the film, every 25 °C from 50 to 650 °C, with rate constants from plane-wave DFT: rev-vdW-DF2's structures and vibrations, and each functional's single points. Doses are 10 Pa of the precursor for 2 s and 100 Pa of each co-reactant for 10 s. optB88-vdW is close kin to rev-vdW-DF2, and RPBE has no dispersion, which can give a molecule a false barrier to landing. The model has only the film's own surface and buries free carbon only where a quantity says so, so it can miss the decomposition that ends a real window. It assumes that by-products never return, so that an uphill cycle can run, that a dose of Si or B limits itself, and that just one layer of a compound film can react in a cycle, and mixes freely. It also assumes that H and a co-reactant's own species don't crowd the precursor's, though in DFT's layers they do. Many windows rest on that, so a note gives rev-vdW-DF2's value with shared crowding where it differs. Each cycle has its own list of steps, whose choice can change a carbon-bearing precursor's growth hundreds of times, and decide whether there is any. A full layer can jam, since a step's products need their whole size in it, which can give a false lack of growth. Growth can be very sensitive to those sizes: making one residue 7% smaller cut one cycle's a hundredfold, and giving fragments that differ only in H their own sizes, in place of one, moved some onsets by over 200 K, in several functionals alike. Growth counts as the film's where it's near its composition, the precursor doesn't go on depositing with its residues, and no one foreign solid stays favoured, with over one atom a nm² of its foreign elements on the face, through all the doses (in unlimited growth, the precursor's) of the last cycle, or of most of the last ones where they swing. One usually is after some dose, so a real film may be impure. Growth doesn't count as self-limited where a longer dose of the precursor, or of a co-reactant with Al or Zn, was found to raise the deposit steeply, to several layers. All four functionals put every checked deposition from a halide, a carbonyl or RuO4 too far uphill, by about half of its enthalpy's mean size, so a lack of growth, or etching, may be false even where they agree. This model missed our pass mark against published processes (70% of each outcome right, and temperatures within 50 K, better than guessing their median and 75% in order). So did an earlier version, whose cases guided its changes. It ran at its own doses, on flat faces, and is fitted to no case, but wasn't built blind to any. Growth counted, self-limited or not, at any temperature that the paper tried, unless one foreign solid stayed favoured. The figures are rev-vdW-DF2's. Its new cases are too few for a pass. Of 6 processes that grew the metal, it grew it in 3, but all of those are just old cases with one more dose. In 6 that grew an oxide or a nitride, it grew no metal, but nothing else either. For 7 precursors, its temperatures of decomposition were a mean 219 K from the published ones (42% of the absolute temperature; +162 K with its sign), or 120 K (23%; +40 K) if their carbon can become graphite, against 85 K for guessing their median. Many of the published ones are only upper bounds, and one is disputed. On the old cases, which are no test of the changes, it grew the metal in 19 of the 24 that did (RPBE in 4, and rev-vdW-DF2 in 2 if every adsorbate crowds every other), and wrongly in 3 of the 11 that didn't. It was off by 78 K (16%; +58 K) in 18 lowest reported temperatures of growth, against 47 K for guessing, and by 267 K (50%; +255 K) in 8 of decomposition, or 126 K (24%; +37 K) with graphite, against 86 K. Temperatures outside 50 to 650 °C count as those ends, and without graphite 9 of the 15 precursors didn't decompose below 650 °C. Most of the processes that grew the metal burn the ligands of Ru, Rh or Ir, and none confirms the model's growth from a chloride, or of a silicide or an aluminide. The model also missed our pass mark on published processes for Co, Cu, Ni, Pt, W and four nitrides, with no silicide or aluminide among them. They were listed beforehand, but the model was then changed after runs on closely related cycles, and a few weren't calculated. In rev-vdW-DF2 it grew the metal in 13 of 15 that did (7 if every adsorbate crowds every other, and 4 in RPBE), though two of those were only a Cu precursor's own decomposition. The count stayed at 13 until more of nitrogen's steps were added, which made it 14, but that came after these results had been seen, so the gain is no test. It grew the metal in just 2 of 12 more that had been set aside as poorer tests. It grew a conducting nitride in 2 of 10 that did, and only from 450 °C. Of 28 that gave an oxide, another nitride or nothing, it wrongly grew the conductor in 11 (4 with that crowding), and nothing in 14. With O₂ or O₃ as the only co-reactant, all 12 processes of Co, Cu, Ni and W really gave oxides, but it gave the metal in 7. It was off by a mean 122 K (23% of the absolute temperature; +89 K with its sign) in 11 lowest reported temperatures of growth, most of all on the nitrides, against 79 K for guessing their median. In 11 temperatures of decomposition, many only bounds and none on Cu or Ni, it was off by 264 K (51%; +264 K), or 135 K (26%; +84 K) with graphite, against 66 K. Those figures count as 650 °C the 2 that didn't grow below that, and the 7 that didn't decompose (1 with graphite)."], "members": [{"member": "Ru(0001)", "note": "No temperature can be given in RPBE. As the precursor lands, a ligand already lets go of much of its hold on the metal, so its binding includes that, and its first barriers aren't those of the whole molecule. Whether a search finds such a form is partly chance, and can make similar precursors' binding differ by over 2 eV. The precursor's carbon has no sink in the model's main runs, so any that stays shuts the face, and limits the growth by assumption. A lack of deposition by the precursor alone, or a window's upper end, is therefore no sign that it's stable. In the other limit, if its carbon can also become graphite with no barrier, which may be too easy, the precursor alone first goes on depositing at 175 °C in rev-vdW-DF2. Only bare C atoms and chains become graphite, so any other fragments can jam the face, and delay that by over 100 K.", "rev-vdW-DF2": 448.0, "r²SCAN+rVV10": 473.0, "optB88-vdW": 448.0}, {"member": "Ru(10-11)", "note": "No temperature can be given in RPBE. With shared crowding, 423 K. As the precursor lands, a ligand already lets go of much of its hold on the metal, so its binding includes that, and its first barriers aren't those of the whole molecule. Whether a search finds such a form is partly chance, and can make similar precursors' binding differ by over 2 eV. The precursor's carbon has no sink in the model's main runs, so any that stays shuts the face, and limits the growth by assumption. A lack of deposition by the precursor alone, or a window's upper end, is therefore no sign that it's stable. In the other limit, if its carbon can also become graphite with no barrier, which may be too easy, the precursor alone first goes on depositing at 125 °C in rev-vdW-DF2. Only bare C atoms and chains become graphite, so any other fragments can jam the face, and delay that by over 100 K.", "rev-vdW-DF2": 398.0, "r²SCAN+rVV10": 448.0, "optB88-vdW": 398.0}, {"member": "Ru(10-15)", "note": "With shared crowding, 348 K. In the model all sites are alike, and each fragment and top has the best place that was found, so on this face every site can act as the step's edge, and the terraces have no paths of their own. As the precursor lands, a ligand already lets go of much of its hold on the metal, so its binding includes that, and its first barriers aren't those of the whole molecule. Whether a search finds such a form is partly chance, and can make similar precursors' binding differ by over 2 eV. The precursor's carbon has no sink in the model's main runs, so any that stays shuts the face, and limits the growth by assumption. A lack of deposition by the precursor alone, or a window's upper end, is therefore no sign that it's stable. In the other limit, if its carbon can also become graphite with no barrier, which may be too easy, the precursor alone first goes on depositing at 125 °C in rev-vdW-DF2. Only bare C atoms and chains become graphite, so any other fragments can jam the face, and delay that by over 100 K.", "rev-vdW-DF2": 398.0, "r²SCAN+rVV10": 423.0, "optB88-vdW": 448.0, "RPBE": 398.0}], "agreement": {"margin": 25.0, "all methods but RPBE": {"on_each_member's_sign": {"agree": 3, "disagree": 0}, "on_each_pair's_order": {"agree": 0, "disagree": 0, "too_close_to_tell": 3}}, "all methods": {"on_each_member's_sign": {"agree": 3, "disagree": 0}, "on_each_pair's_order": {"agree": 0, "disagree": 0, "too_close_to_tell": 3}}, "r²SCAN+rVV10 against rev-vdW-DF2": {"on_each_member's_sign": {"agree": 3, "disagree": 0}, "on_each_pair's_order": {"agree": 1, "disagree": 0, "too_close_to_tell": 2}, "mean_difference": 33.3, "mean_absolute_difference_as_percent_of_the_mean_size": 8.0, "mean_absolute_difference_in_changes_between_members_as_percent_of_their_mean_size": 50.0}, "optB88-vdW against rev-vdW-DF2": {"on_each_member's_sign": {"agree": 3, "disagree": 0}, "on_each_pair's_order": {"agree": 1, "disagree": 0, "too_close_to_tell": 2}, "mean_difference": 16.7, "mean_absolute_difference_as_percent_of_the_mean_size": 4.0, "mean_absolute_difference_in_changes_between_members_as_percent_of_their_mean_size": 100.0}}}, {"quantity": "the width of the film's window of self-limited growth up to 400 °C, in K (25 for each temperature in it)", "methods_and_checks": ["Our own mean-field simulations of thermal ALD on one face of the film, every 25 °C from 50 to 650 °C, with rate constants from plane-wave DFT: rev-vdW-DF2's structures and vibrations, and each functional's single points. Doses are 10 Pa of the precursor for 2 s and 100 Pa of each co-reactant for 10 s. optB88-vdW is close kin to rev-vdW-DF2, and RPBE has no dispersion, which can give a molecule a false barrier to landing. The model has only the film's own surface and buries free carbon only where a quantity says so, so it can miss the decomposition that ends a real window. It assumes that by-products never return, so that an uphill cycle can run, that a dose of Si or B limits itself, and that just one layer of a compound film can react in a cycle, and mixes freely. It also assumes that H and a co-reactant's own species don't crowd the precursor's, though in DFT's layers they do. Many windows rest on that, so a note gives rev-vdW-DF2's value with shared crowding where it differs. Each cycle has its own list of steps, whose choice can change a carbon-bearing precursor's growth hundreds of times, and decide whether there is any. A full layer can jam, since a step's products need their whole size in it, which can give a false lack of growth. Growth can be very sensitive to those sizes: making one residue 7% smaller cut one cycle's a hundredfold, and giving fragments that differ only in H their own sizes, in place of one, moved some onsets by over 200 K, in several functionals alike. Growth counts as the film's where it's near its composition, the precursor doesn't go on depositing with its residues, and no one foreign solid stays favoured, with over one atom a nm² of its foreign elements on the face, through all the doses (in unlimited growth, the precursor's) of the last cycle, or of most of the last ones where they swing. One usually is after some dose, so a real film may be impure. Growth doesn't count as self-limited where a longer dose of the precursor, or of a co-reactant with Al or Zn, was found to raise the deposit steeply, to several layers. All four functionals put every checked deposition from a halide, a carbonyl or RuO4 too far uphill, by about half of its enthalpy's mean size, so a lack of growth, or etching, may be false even where they agree. This model missed our pass mark against published processes (70% of each outcome right, and temperatures within 50 K, better than guessing their median and 75% in order). So did an earlier version, whose cases guided its changes. It ran at its own doses, on flat faces, and is fitted to no case, but wasn't built blind to any. Growth counted, self-limited or not, at any temperature that the paper tried, unless one foreign solid stayed favoured. The figures are rev-vdW-DF2's. Its new cases are too few for a pass. Of 6 processes that grew the metal, it grew it in 3, but all of those are just old cases with one more dose. In 6 that grew an oxide or a nitride, it grew no metal, but nothing else either. For 7 precursors, its temperatures of decomposition were a mean 219 K from the published ones (42% of the absolute temperature; +162 K with its sign), or 120 K (23%; +40 K) if their carbon can become graphite, against 85 K for guessing their median. Many of the published ones are only upper bounds, and one is disputed. On the old cases, which are no test of the changes, it grew the metal in 19 of the 24 that did (RPBE in 4, and rev-vdW-DF2 in 2 if every adsorbate crowds every other), and wrongly in 3 of the 11 that didn't. It was off by 78 K (16%; +58 K) in 18 lowest reported temperatures of growth, against 47 K for guessing, and by 267 K (50%; +255 K) in 8 of decomposition, or 126 K (24%; +37 K) with graphite, against 86 K. Temperatures outside 50 to 650 °C count as those ends, and without graphite 9 of the 15 precursors didn't decompose below 650 °C. Most of the processes that grew the metal burn the ligands of Ru, Rh or Ir, and none confirms the model's growth from a chloride, or of a silicide or an aluminide. The model also missed our pass mark on published processes for Co, Cu, Ni, Pt, W and four nitrides, with no silicide or aluminide among them. They were listed beforehand, but the model was then changed after runs on closely related cycles, and a few weren't calculated. In rev-vdW-DF2 it grew the metal in 13 of 15 that did (7 if every adsorbate crowds every other, and 4 in RPBE), though two of those were only a Cu precursor's own decomposition. The count stayed at 13 until more of nitrogen's steps were added, which made it 14, but that came after these results had been seen, so the gain is no test. It grew the metal in just 2 of 12 more that had been set aside as poorer tests. It grew a conducting nitride in 2 of 10 that did, and only from 450 °C. Of 28 that gave an oxide, another nitride or nothing, it wrongly grew the conductor in 11 (4 with that crowding), and nothing in 14. With O₂ or O₃ as the only co-reactant, all 12 processes of Co, Cu, Ni and W really gave oxides, but it gave the metal in 7. It was off by a mean 122 K (23% of the absolute temperature; +89 K with its sign) in 11 lowest reported temperatures of growth, most of all on the nitrides, against 79 K for guessing their median. In 11 temperatures of decomposition, many only bounds and none on Cu or Ni, it was off by 264 K (51%; +264 K), or 135 K (26%; +84 K) with graphite, against 66 K. Those figures count as 650 °C the 2 that didn't grow below that, and the 7 that didn't decompose (1 with graphite)."], "members": [{"member": "Ru(0001)", "note": "With shared crowding, 0 K. The precursor's own deposition leaves 0 K of rev-vdW-DF2's window if its carbon can also become graphite with no barrier. At 400 °C rev-vdW-DF2 favours solid C after Ru(Me-amd)2(CO)2, by 0.97 eV an atom. The model keeps such atoms on top, for another dose to remove, so a real film may be less pure, or that solid. As the precursor lands, a ligand already lets go of much of its hold on the metal, so its binding includes that, and its first barriers aren't those of the whole molecule. Whether a search finds such a form is partly chance, and can make similar precursors' binding differ by over 2 eV. The precursor's carbon has no sink in the model's main runs, so any that stays shuts the face, and limits the growth by assumption. A lack of deposition by the precursor alone, or a window's upper end, is therefore no sign that it's stable. In the other limit, if its carbon can also become graphite with no barrier, which may be too easy, the precursor alone first goes on depositing at 175 °C in rev-vdW-DF2. Only bare C atoms and chains become graphite, so any other fragments can jam the face, and delay that by over 100 K.", "rev-vdW-DF2": 50.0, "r²SCAN+rVV10": 25.0, "optB88-vdW": 75.0, "RPBE": 0.0}, {"member": "Ru(10-11)", "note": "With shared crowding, 0 K. The precursor's own deposition leaves 0 K of rev-vdW-DF2's window if its carbon can also become graphite with no barrier. At 375 °C rev-vdW-DF2 favours solid C after Ru(Me-amd)2(CO)2, by 0.79 eV an atom. The model keeps such atoms on top, for another dose to remove, so a real film may be less pure, or that solid. As the precursor lands, a ligand already lets go of much of its hold on the metal, so its binding includes that, and its first barriers aren't those of the whole molecule. Whether a search finds such a form is partly chance, and can make similar precursors' binding differ by over 2 eV. The precursor's carbon has no sink in the model's main runs, so any that stays shuts the face, and limits the growth by assumption. A lack of deposition by the precursor alone, or a window's upper end, is therefore no sign that it's stable. In the other limit, if its carbon can also become graphite with no barrier, which may be too easy, the precursor alone first goes on depositing at 125 °C in rev-vdW-DF2. Only bare C atoms and chains become graphite, so any other fragments can jam the face, and delay that by over 100 K.", "rev-vdW-DF2": 100.0, "r²SCAN+rVV10": 50.0, "optB88-vdW": 125.0, "RPBE": 0.0}, {"member": "Ru(10-15)", "note": "With shared crowding, 50 K. The precursor's own deposition leaves 25 K of rev-vdW-DF2's window if its carbon can also become graphite with no barrier. At 300 °C rev-vdW-DF2 favours solid C after Ru(Me-amd)2(CO)2, by 0.37 eV an atom. The model keeps such atoms on top, for another dose to remove, so a real film may be less pure, or that solid. In the model all sites are alike, and each fragment and top has the best place that was found, so on this face every site can act as the step's edge, and the terraces have no paths of their own. As the precursor lands, a ligand already lets go of much of its hold on the metal, so its binding includes that, and its first barriers aren't those of the whole molecule. Whether a search finds such a form is partly chance, and can make similar precursors' binding differ by over 2 eV. The precursor's carbon has no sink in the model's main runs, so any that stays shuts the face, and limits the growth by assumption. A lack of deposition by the precursor alone, or a window's upper end, is therefore no sign that it's stable. In the other limit, if its carbon can also become graphite with no barrier, which may be too easy, the precursor alone first goes on depositing at 125 °C in rev-vdW-DF2. Only bare C atoms and chains become graphite, so any other fragments can jam the face, and delay that by over 100 K. Growth counts as self-limited at 175 to 650 °C in rev-vdW-DF2; 125 to 650 °C in optB88-vdW; 450 to 650 °C in RPBE, though it's unlimited at a lower temperature. Only thresholds tell the two apart, so it may still rise in step with the dose. At 125 °C in optB88-vdW the cycles don't settle, but swing, and their mean is given. Such swings need the model's uniform layer, and may not be real.", "rev-vdW-DF2": 250.0, "r²SCAN+rVV10": 175.0, "optB88-vdW": 250.0, "RPBE": 25.0}], "agreement": {"margin": 25.0, "all methods but RPBE": {"on_each_member's_sign": {"agree": 2, "disagree": 0, "too_close_to_tell": 1}, "on_each_pair's_order": {"agree": 2, "disagree": 0, "too_close_to_tell": 1}}, "all methods": {"on_each_member's_sign": {"agree": 0, "disagree": 0, "too_close_to_tell": 3}, "on_each_pair's_order": {"agree": 0, "disagree": 0, "too_close_to_tell": 3}}, "r²SCAN+rVV10 against rev-vdW-DF2": {"on_each_member's_sign": {"agree": 2, "disagree": 0, "too_close_to_tell": 1}, "on_each_pair's_order": {"agree": 2, "disagree": 0, "too_close_to_tell": 1}, "mean_difference": -50.0, "mean_absolute_difference_as_percent_of_the_mean_size": 37.5, "mean_absolute_difference_in_changes_between_members_as_percent_of_their_mean_size": 25.0}, "optB88-vdW against rev-vdW-DF2": {"on_each_member's_sign": {"agree": 3, "disagree": 0}, "on_each_pair's_order": {"agree": 3, "disagree": 0}, "mean_difference": 16.7, "mean_absolute_difference_as_percent_of_the_mean_size": 12.5, "mean_absolute_difference_in_changes_between_members_as_percent_of_their_mean_size": 12.5}, "RPBE against rev-vdW-DF2": {"on_each_member's_sign": {"agree": 0, "disagree": 0, "too_close_to_tell": 3}, "on_each_pair's_order": {"agree": 0, "disagree": 0, "too_close_to_tell": 3}, "mean_difference": -125.0, "mean_absolute_difference_as_percent_of_the_mean_size": 93.8, "mean_absolute_difference_in_changes_between_members_as_percent_of_their_mean_size": 87.5}}}]}